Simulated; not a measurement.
{"material": "I4₁/amd HfSiO₄(101) on P-4m2 InGaSb₂(100) [zincblende (110)]", "family": "junctions of semiconductors and insulators", "design": {"substrate": "InGaSb2", "film": "HfSiO4", "fit": 1}, "method": "One abrupt interface between two stoichiometric slabs in vacuum, at 0 K, with the film strained to the substrate. Indices are on the axes of each space group's standard setting. Each crystal was relaxed beforehand in r²SCAN+rVV10 in VASP. The learned potential PET-MAD ranked its faces and endings, and with D3 chose the arrangement, and but for magnetic metals and some other magnets set the film's thinning and inner displacements and each slab's far face, which DFT holds as they are. r²SCAN+rVV10 in our DFT code (PAW, 480 eV, dipole correction) relaxed up to 6 Å on each side of the interface, and the same atoms of each slab alone, for up to three pairs of endings. The values are those of the pair with the highest work of separation less the cost of its two cuts, which is the potential's less what the bare slabs gain in DFT. Band edges are those of the unstrained bulk crystals in HSE06, plus any spin–orbit shift from r²SCAN in VASP, lined up by the atoms' potentials in each slab's middle, and followed to the interface along any field there.", "check_against_measurements": {"summary": "The valence offsets were compared with published measurements on 103 pairs, whatever face was measured, and the conduction offsets on 40, many of them derived from measured gaps. They were 0.91 and 0.93 eV off (root mean square). Half of the valence offsets were within 0.38 eV, but 19 missed by over 1 eV, and the worst by 3.9 eV. Sorted afterwards, those with a face that is said to be made neutral by a partly filled plane, or with a warning of a field, did no better than predicting no change, and those with a gap of over 6 eV were about 1.2 eV off. The work and the dipole are unchecked. About a fifth of the library was added after this comparison: most of its magnets, ordered alloys and semimetals, every crystal of over 24 atoms, and those with Pr, Nd or a noble gas.", "properties": {"valence offset": {"bar": "missed, with a mean error in a change of 0.92 eV, against a bar of 0.35 and 1.76 for predicting no change", "least_change_taken_as_resolved": "0.95 eV"}, "conduction offset": {"bar": "missed, with a mean error in a change of 0.70 eV, against a bar of 0.35 and 1.42 for predicting no change", "least_change_taken_as_resolved": "0.95 eV"}}}, "warnings": ["Under this face, InGaSb₂'s ordered cell has planes with unlike shares of In and Ga, where a random alloy's are alike. So its bare levels and the values belong to this ordering and ending, and needn't be the alloy's.", "InGaSb₂ is a small ordered cell, which stands for a crystal whose mixed atoms are usually disordered. Its gap and band edges may differ from a random one's by a few tenths of an eV.", "Nothing tests how far the two crystals would react in time, or whether this interface could be grown. Other faces, endings or oxygen contents can give very different values."], "caution": "Some of these results are doubtful; see the notes after them.", "substrate": {"formula": "InGaSb2", "space_group": "P-4m2", "lattice_lengths_A": [4.445, 4.445, 6.388], "face": "(100)", "cells_in_the_ending": 1, "outer_planes_before_relaxing": "InSb, GaSb at 2.2 Å", "on_the_relaxed_bare_face": "each element's outermost atom lies at a depth of 0.0 Å for Sb, 0.7 Å for In and 2.4 Å for Ga", "hse06_gap_eV": 0.11, "r2scan_rvv10_gap_without_spin_orbit_coupling_eV": 0.06, "spin_orbit_coupling_included": true, "bare_ionisation_energy_eV": 4.44, "bare_electron_affinity_eV": 4.33}, "film": {"formula": "HfSiO4", "space_group": "I4_1/amd", "lattice_lengths_A": [6.557, 6.557, 5.963], "face": "(101)", "cells_in_the_ending": 1, "outer_planes_before_relaxing": "Hf, O₃ at 0.4 Å, SiO at 1.1 Å, SiO at 2.2 Å", "on_the_relaxed_bare_face": "each element's outermost atom lies at a depth of 0.0 Å for O, 0.2 Å for Hf and 0.8 Å for Si", "note": "The lattice lengths are the unstrained crystal's, and the bare levels the strained film's.", "hse06_gap_eV": 7.29, "r2scan_rvv10_gap_without_spin_orbit_coupling_eV": 6.06, "spin_orbit_coupling_included": true, "bare_ionisation_energy_eV": 7.42, "bare_electron_affinity_eV": 0.13}, "fit": "2 cells of HfSiO₄(101) on 2 of InGaSb₂(100), with [010] along [001], in 56.8 Å² and 160 atoms; the film is strained by +0.3% and −2.6% in the plane and +0.7% along its normal", "values": {"valence_offset_eV": -3.45, "conduction_offset_eV": 3.72, "work_of_separation_J_per_m2": 0.55, "shortest_distance_across_A": 2.32, "interface_dipole_eV": -0.47, "alignment": "straddling (type I), with the lower conduction edge in InGaSb₂ and the higher valence edge in InGaSb₂"}, "standard_errors": {}, "definitions": {"valence_offset_eV": "The film's valence edge less the substrate's.", "conduction_offset_eV": "The film's conduction edge less the substrate's.", "work_of_separation_J_per_m2": "The energy to part the interface into two relaxed slabs, with the film still strained.", "shortest_distance_across_A": "The shortest distance between an atom of the substrate and one of the film.", "interface_dipole_eV": "How far joining raises the film's levels against the substrate's, from where a common vacuum level puts them."}, "search": ["the learned potential PET-MAD, with D3's dispersion, relaxed 32 placings of 2 pairs of endings, and has a work of separation of 0.51 J/m² for this one", "InGaSb₂ ends, before relaxing and in one cell of its face, in InSb, GaSb at 2.2 Å", "HfSiO₄ ends, before relaxing and in one cell of its face, in Hf, O₃ at 0.4 Å, SiO at 1.1 Å, SiO at 2.2 Å", "InGaSb₂'s indices are on its ordered cell's axes, and its (100) is the (110) face of its parent zincblende"], "other_endings": ["in the same DFT with InGaSb₂ ending in GaSb, InSb at 2.2 Å, which ranks 0.09 J/m² behind: valence offset −3.32 eV, conduction offset +3.86 eV, dipole −0.48 eV and work of separation 0.45 J/m², with a bare ionisation energy of 4.59 eV for InGaSb₂ and O–Ga nearest across (its joined cell's furthest atom, of Ga, moved 0.82 Å)"], "bonding": "shortest distance across 2.32 Å (O–In, the film's atom first); contacts within 1.17 times their covalent radii and 0.7 Å of both atoms' shortest: O–In 1.8 per nm² at 2.32 Å, Hf–Sb 1.8 per nm² at 3.07 Å, Hf–In 1.8 per nm² at 3.28 Å", "structure": {"cell_A": [[0.0, 6.388, 0.0], [-8.889, 0.0, 0.0], [0.0, 0.0, 57.6]], "symbols": "Ga Sb In Sb Ga Sb In Sb Ga Sb In Sb Ga Sb In Sb Ga Sb In Sb Ga Sb In Sb Ga Sb In Sb Ga Sb In Sb Ga Sb In Sb Ga Sb In Sb Hf O O O O Si Si O O O O Hf Hf O O O O Si Si O O O O Hf Hf O O O O Si Si O O O O Hf Hf O O O O Si Si O O O O Hf Hf O O O O Si Si O O O O Hf Hf O O O O Si Si O O O O Hf Hf O O O O Si Si O O O O Hf Hf O O O O Si Si O O O O Hf Hf O O O O Si Si O O O O Hf Hf O O O O Si Si O O O O Hf", "substrate_atoms": 40, "positions_from_the_learned_potential_A": [[-2.23, 2.76, 7.88], [-4.45, 1.56, 7.02], [-4.44, 0.08, 9.45], [-2.22, 4.74, 9.61], [-2.22, 3.19, 11.78], [-4.44, 1.71, 11.78], [-4.44, 0.0, 14.0], [-2.22, 4.68, 14.0], [-2.22, 3.19, 16.22], [-4.44, 1.71, 16.22], [-4.44, 0.0, 18.44], [-2.22, 4.68, 18.44], [-2.22, 3.19, 20.67], [-4.44, 1.71, 20.67], [-4.41, 6.36, 22.87], [-2.18, 4.65, 22.89], [-2.19, 3.19, 25.16], [-4.5, 1.85, 24.97], [-4.49, 6.12, 26.71], [-2.21, 4.63, 27.35], [-6.67, 2.76, 7.88], [-0.0, 1.56, 7.02], [-8.89, 0.08, 9.45], [-6.67, 4.74, 9.61], [-6.67, 3.19, 11.78], [0.0, 1.71, 11.78], [0.0, 0.0, 14.0], [-6.67, 4.68, 14.0], [-6.67, 3.19, 16.22], [0.0, 1.71, 16.22], [0.0, 0.0, 18.44], [-6.67, 4.68, 18.44], [-6.67, 3.19, 20.67], [0.0, 1.71, 20.67], [-0.02, 0.08, 22.97], [-6.7, 4.73, 22.82], [-6.73, 3.34, 25.07], [-8.84, 1.7, 25.29], [-8.72, 6.04, 27.35], [-6.53, 4.36, 27.46], [-0.54, 5.35, 50.36], [-0.26, 3.42, 50.57], [-0.26, 0.9, 50.58], [-7.38, 5.35, 50.07], [-2.46, 5.35, 49.7], [-4.12, 5.35, 49.79], [-7.49, 5.35, 48.5], [-0.25, 5.35, 48.34], [-4.3, 5.34, 48.11], [-6.81, 4.16, 47.66], [-6.79, 0.15, 47.67], [-2.13, 5.35, 47.37], [-5.51, 5.35, 46.32], [-0.81, 0.15, 45.95], [-0.79, 4.15, 45.95], [-3.32, 5.35, 45.69], [-7.34, 5.37, 45.18], [-0.06, 5.35, 45.15], [-3.52, 5.35, 44.08], [-5.13, 5.33, 44.05], [-0.26, 5.34, 43.55], [-7.26, 0.97, 43.24], [-7.24, 3.35, 43.26], [-6.93, 5.35, 42.94], [-1.51, 5.35, 41.85], [-5.63, 0.14, 41.55], [-5.64, 4.15, 41.53], [-8.18, 5.35, 41.24], [-3.31, 5.37, 40.74], [-4.93, 5.35, 40.71], [-8.38, 5.35, 39.64], [-1.11, 5.33, 39.61], [-5.12, 5.34, 39.11], [-7.68, 4.16, 38.8], [-7.66, 0.15, 38.82], [-2.91, 5.35, 38.5], [-6.38, 5.35, 37.41], [-1.61, 0.14, 37.11], [-1.62, 4.15, 37.09], [-4.16, 5.35, 36.8], [-8.18, 5.37, 36.3], [-0.9, 5.35, 36.27], [-4.36, 5.35, 35.2], [-5.97, 5.33, 35.17], [-1.07, 5.35, 34.65], [-8.05, 0.97, 34.4], [-8.08, 3.34, 34.38], [-7.78, 5.35, 34.04], [-2.31, 5.38, 32.98], [-6.49, 0.12, 32.69], [-6.5, 4.13, 32.66], [-0.09, 5.47, 32.22], [-4.15, 5.35, 31.98], [-5.78, 5.32, 31.85], [-0.33, 5.44, 30.6], [-1.96, 5.41, 30.69], [-5.92, 5.32, 30.27], [-8.59, 4.16, 29.86], [-8.66, 0.24, 29.57], [-3.85, 5.27, 29.88], [-4.98, 2.16, 50.36], [-4.7, 0.22, 50.57], [-4.7, 4.09, 50.58], [-2.94, 2.15, 50.07], [-6.9, 2.16, 49.7], [-8.56, 2.15, 49.79], [-3.04, 2.15, 48.5], [-4.69, 2.16, 48.34], [-8.74, 2.15, 48.11], [-2.36, 0.96, 47.66], [-2.35, 3.35, 47.67], [-6.58, 2.15, 47.37], [-1.07, 2.15, 46.32], [-5.25, 3.34, 45.95], [-5.24, 0.96, 45.95], [-7.76, 2.15, 45.69], [-2.89, 2.18, 45.18], [-4.5, 2.15, 45.15], [-7.96, 2.15, 44.08], [-0.68, 2.14, 44.05], [-4.7, 2.15, 43.55], [-2.82, 4.16, 43.24], [-2.79, 0.15, 43.26], [-2.49, 2.16, 42.94], [-5.96, 2.15, 41.85], [-1.19, 3.34, 41.55], [-1.2, 0.96, 41.53], [-3.74, 2.15, 41.24], [-7.76, 2.18, 40.74], [-0.48, 2.15, 40.71], [-3.94, 2.15, 39.64], [-5.55, 2.14, 39.61], [-0.68, 2.15, 39.11], [-3.24, 0.97, 38.8], [-3.21, 3.35, 38.82], [-7.35, 2.16, 38.5], [-1.93, 2.15, 37.41], [-6.05, 3.34, 37.11], [-6.07, 0.96, 37.09], [-8.61, 2.15, 36.8], [-3.74, 2.18, 36.3], [-5.35, 2.15, 36.27], [-8.8, 2.15, 35.2], [-1.53, 2.14, 35.17], [-5.52, 2.16, 34.66], [-3.62, 4.17, 34.39], [-3.62, 0.15, 34.4], [-3.34, 2.16, 34.05], [-6.72, 2.13, 33.0], [-2.03, 3.38, 32.67], [-2.06, 0.99, 32.68], [-4.58, 2.07, 32.28], [-8.6, 2.14, 31.98], [-1.37, 2.17, 31.84], [-4.76, 2.06, 30.62], [-6.42, 2.08, 30.67], [-1.45, 2.17, 30.26], [-4.18, 0.85, 29.75], [-4.13, 3.35, 29.94], [-8.3, 2.24, 29.96]], "relaxed_positions_A": [[-2.23, 2.76, 7.88], [-4.45, 1.56, 7.02], [-4.44, 0.08, 9.45], [-2.22, 4.74, 9.61], [-2.22, 3.19, 11.78], [-4.44, 1.71, 11.78], [-4.44, 0.0, 14.0], [-2.22, 4.68, 14.0], [-2.22, 3.19, 16.22], [-4.44, 1.71, 16.22], [-4.44, 0.0, 18.44], [-2.22, 4.68, 18.44], [-2.22, 3.19, 20.67], [-4.44, 1.71, 20.67], [-4.41, 6.34, 22.86], [-2.16, 4.66, 22.89], [-2.21, 3.19, 25.13], [-4.5, 1.83, 24.97], [-4.51, 6.21, 26.82], [-2.25, 4.62, 27.35], [-6.67, 2.76, 7.88], [-0.0, 1.56, 7.02], [-8.89, 0.08, 9.45], [-6.67, 4.74, 9.61], [-6.67, 3.19, 11.78], [0.0, 1.71, 11.78], [0.0, 0.0, 14.0], [-6.67, 4.68, 14.0], [-6.67, 3.19, 16.22], [0.0, 1.71, 16.22], [0.0, 0.0, 18.44], [-6.67, 4.68, 18.44], [-6.67, 3.19, 20.67], [0.0, 1.71, 20.67], [-0.02, 0.1, 22.99], [-6.71, 4.75, 22.82], [-6.7, 3.35, 25.05], [-8.84, 1.72, 25.33], [-8.73, 6.01, 27.33], [-6.52, 4.34, 27.47], [-0.54, 5.35, 50.36], [-0.26, 3.41, 50.57], [-0.26, 0.89, 50.58], [-7.38, 5.34, 50.06], [-2.46, 5.35, 49.7], [-4.12, 5.34, 49.78], [-7.49, 5.34, 48.5], [-0.25, 5.35, 48.34], [-4.3, 5.34, 48.11], [-6.81, 4.15, 47.66], [-6.8, 0.15, 47.67], [-2.14, 5.34, 47.36], [-5.52, 5.34, 46.31], [-0.81, 0.14, 45.95], [-0.8, 4.15, 45.95], [-3.32, 5.34, 45.68], [-7.34, 5.37, 45.18], [-0.06, 5.34, 45.15], [-3.52, 5.34, 44.08], [-5.13, 5.33, 44.05], [-0.26, 5.34, 43.54], [-7.26, 0.96, 43.23], [-7.24, 3.34, 43.26], [-6.93, 5.35, 42.94], [-1.51, 5.34, 41.84], [-5.64, 0.14, 41.54], [-5.65, 4.15, 41.53], [-8.19, 5.34, 41.24], [-3.32, 5.37, 40.74], [-4.93, 5.34, 40.71], [-8.39, 5.34, 39.64], [-1.11, 5.33, 39.61], [-5.13, 5.34, 39.1], [-7.69, 4.16, 38.79], [-7.66, 0.15, 38.82], [-2.91, 5.35, 38.5], [-6.38, 5.34, 37.4], [-1.61, 0.14, 37.1], [-1.62, 4.15, 37.09], [-4.16, 5.34, 36.8], [-8.18, 5.37, 36.29], [-0.9, 5.34, 36.26], [-4.36, 5.34, 35.19], [-5.97, 5.33, 35.17], [-1.07, 5.35, 34.65], [-8.05, 0.96, 34.39], [-8.08, 3.34, 34.38], [-7.78, 5.34, 34.04], [-2.31, 5.37, 32.98], [-6.48, 0.12, 32.7], [-6.49, 4.12, 32.67], [-0.08, 5.47, 32.22], [-4.15, 5.34, 31.99], [-5.78, 5.32, 31.85], [-0.33, 5.44, 30.6], [-1.97, 5.42, 30.7], [-5.92, 5.32, 30.28], [-8.6, 4.15, 29.87], [-8.67, 0.23, 29.57], [-3.84, 5.26, 29.9], [-4.98, 2.15, 50.36], [-4.71, 0.22, 50.57], [-4.7, 4.08, 50.58], [-2.94, 2.15, 50.06], [-6.91, 2.15, 49.7], [-8.56, 2.15, 49.78], [-3.04, 2.15, 48.5], [-4.7, 2.16, 48.34], [-8.74, 2.14, 48.11], [-2.36, 0.96, 47.66], [-2.35, 3.34, 47.67], [-6.58, 2.15, 47.36], [-1.07, 2.15, 46.31], [-5.25, 3.34, 45.95], [-5.24, 0.95, 45.95], [-7.77, 2.15, 45.68], [-2.9, 2.17, 45.18], [-4.51, 2.15, 45.15], [-7.97, 2.15, 44.08], [-0.69, 2.13, 44.05], [-4.71, 2.14, 43.54], [-2.82, 4.16, 43.23], [-2.8, 0.15, 43.26], [-2.49, 2.15, 42.94], [-5.96, 2.15, 41.84], [-1.19, 3.33, 41.54], [-1.2, 0.96, 41.53], [-3.74, 2.15, 41.24], [-7.76, 2.17, 40.74], [-0.48, 2.15, 40.71], [-3.94, 2.15, 39.64], [-5.55, 2.13, 39.61], [-0.68, 2.14, 39.1], [-3.24, 0.96, 38.79], [-3.22, 3.34, 38.82], [-7.36, 2.15, 38.5], [-1.94, 2.15, 37.4], [-6.06, 3.33, 37.1], [-6.07, 0.96, 37.09], [-8.61, 2.15, 36.8], [-3.74, 2.17, 36.29], [-5.35, 2.15, 36.26], [-8.81, 2.15, 35.19], [-1.53, 2.13, 35.17], [-5.52, 2.15, 34.65], [-3.62, 4.16, 34.39], [-3.62, 0.15, 34.41], [-3.34, 2.16, 34.04], [-6.73, 2.12, 32.99], [-2.03, 3.37, 32.66], [-2.05, 0.99, 32.68], [-4.57, 2.05, 32.26], [-8.59, 2.14, 31.96], [-1.36, 2.17, 31.84], [-4.77, 2.04, 30.6], [-6.43, 2.07, 30.66], [-1.44, 2.15, 30.26], [-4.21, 0.83, 29.69], [-4.14, 3.34, 29.94], [-8.3, 2.24, 29.93]], "largest_force_eV_per_A": 0.074}, "notes_on_the_results": {"warnings": ["r²SCAN inverts InGaSb₂'s bands, at least with spin–orbit coupling, so its shifts are those of its p and s levels at Γ, which were told apart once beforehand. Its edges are less sure for that."]}, "run_times": ["structure search with the learned potential PET-MAD and D3 (160 atoms): 870 s on 16 vCPUs (Intel Xeon).", "r²SCAN+rVV10 potentials and edges of a bulk crystal in our DFT code, 2 runs (4 to 12 atoms): 4 to 7 s each on 16 vCPUs (AMD EPYC).", "HSE06 band edges of a bulk crystal in our DFT code, 2 runs (4 to 12 atoms): 6 to 29 s each on 16 vCPUs (AMD EPYC, Intel Xeon).", "r²SCAN+rVV10 relaxation of a slab in our DFT code, 5 runs (40 to 160 atoms): 57 to 945 s each on 16 vCPUs (AMD EPYC, Intel Xeon).", "r²SCAN+rVV10 single point of a slab in our DFT code, 5 runs (40 to 160 atoms): 30 to 463 s each on 16 vCPUs (AMD EPYC, Intel Xeon)."]}